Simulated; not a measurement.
{"formula": "LaRhGeSi", "space_group": "P2_1/m", "property": "Bader charges", "method": {"name": "r²SCAN, with Bader's analysis of the density", "program": "our DFT code", "known_error": "In our tests on over 100 crystals, our DFT code's and VASP's mean charges of an element differed by 0.01 e in the median, and by about 0.3 e at most, in perchlorates, where our DFT code's match a calculation with all the electrons."}, "notes": ["A Bader charge is not an oxidation state: in a salt it's usually smaller, and in an alloy it also counts how the atoms share the space.", "Our own script averages the atoms' charges, and gives any maximum of the density on a bond between two like atoms of a non-metal or metalloid to those atoms.", "Electrons between the atoms, as in an electride, count as an atom's unless the density has a maximum there."], "structure": {"cell": {"a": 4.52, "b": 4.197, "c": 8.518, "beta": 101.49}, "sites": [["La", "2e", 0.088, 0.25, 0.1998], ["Rh", "2e", 0.3731, 0.25, 0.6006], ["Ge", "2e", 0.4486, 0.25, 0.9058], ["Si", "2e", 0.8314, 0.25, 0.5098]], "relaxed_in": "r²SCAN", "starting_structure": "a guess, made by putting other elements into another crystal's structure, and relaxing or resizing it with learned potentials"}, "values": {"mean_charges_e": {"La": 1.48, "Rh": -1.14, "Ge": -0.77, "Si": 0.43}, "mean_basin_volumes_Å3": {"La": 21.9, "Rh": 20.3, "Ge": 23.4, "Si": 13.5}}, "ground_state": {"method": "r²SCAN", "program": "our DFT code", "energy_above_hull_meV_per_atom": 0, "magnetic_order": "none"}, "run_times": {"this_property": ["Our DFT code, r²SCAN single point with Bader charges (8 atoms, 528 k-points): 12 s on 16 vCPUs (Intel Xeon)."]}}